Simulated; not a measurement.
{"series": "Adsorption of the hydrides of Si, P, S and Cl on hydroxylated α-Al₂O₃(0001), with 5.1 terminal OH and 5.1 bridging OH per nm²", "what_changes": "the element", "about": "These values are gathered from the members' own records, and the series may have further members that aren't given here. A pair of members is compared in the methods that have both. The methods disagree on it if two put it in opposite orders, each by more than any stated margin, and it's otherwise too close to tell if one is within that margin. Signs are counted likewise. A percentage is null where the mean size is within the margin. Agreement between methods doesn't show that they're right.", "quantities": [{"quantity": "adsorption energy, in eV", "methods_and_checks": ["Plane-wave PAW DFT, with one adsorbate in a periodic slab's cell. A learned potential proposed the poses, r²SCAN+rVV10 relaxed the best, and the other functionals took its lowest structure, which they relaxed again on metals and left as it was elsewhere, so another form may be lower in them. Each value is for the lowest structure found in which the adsorbate stays whole, counted from the clean slab and the free adsorbate, and is negative for binding. A member that reacted in every start, or in effect in its lowest structure, is missing. Reactions weren't searched for and no barrier was calculated, so a member with no remark on a lower product may be only metastable too. Members can also differ in their cell, as each one's coverage shows, and unlike surfaces in their slab's thickness and in how fully they're ended."], "members": [{"member": "SiH4", "note": "0.7 per nm²; no bond to the surface; its class is unchecked against measurements", "r²SCAN+rVV10": -0.29, "rev-vdW-DF2": -0.22, "RPBE-D3": -0.26, "HSE06-D3": -0.33, "ωB97M-V": -0.3}, {"member": "PH3", "note": "0.7 per nm²; no bond to the surface; its class is unchecked against measurements", "r²SCAN+rVV10": -0.42, "rev-vdW-DF2": -0.34, "RPBE-D3": -0.34, "HSE06-D3": -0.47, "ωB97M-V": -0.38}, {"member": "H2S", "note": "0.7 per nm²; hydrogen-bonded; its class is unchecked against measurements", "r²SCAN+rVV10": -0.5, "rev-vdW-DF2": -0.43, "RPBE-D3": -0.42, "HSE06-D3": -0.53, "ωB97M-V": -0.41}, {"member": "HCl", "note": "0.7 per nm²; no bond to the surface; the search also met a lower product of a reaction, at -1.20 eV in r²SCAN+rVV10; its class is unchecked against measurements", "r²SCAN+rVV10": -0.23, "rev-vdW-DF2": -0.18, "RPBE-D3": -0.2, "HSE06-D3": -0.23, "ωB97M-V": -0.22}], "agreement": {"margin": 0.05, "all methods": {"on_each_member's_sign": {"agree": 4, "disagree": 0}, "on_each_pair's_order": {"agree": 4, "disagree": 0, "too_close_to_tell": 2}}, "rev-vdW-DF2 against r²SCAN+rVV10": {"on_each_member's_sign": {"agree": 4, "disagree": 0}, "on_each_pair's_order": {"agree": 5, "disagree": 0, "too_close_to_tell": 1}, "mean_difference": 0.0675, "mean_absolute_difference_as_percent_of_the_mean_size": 18.8, "mean_absolute_difference_in_changes_between_members_as_percent_of_their_mean_size": 9.6}, "RPBE-D3 against r²SCAN+rVV10": {"on_each_member's_sign": {"agree": 4, "disagree": 0}, "on_each_pair's_order": {"agree": 6, "disagree": 0}, "mean_difference": 0.055, "mean_absolute_difference_as_percent_of_the_mean_size": 15.3, "mean_absolute_difference_in_changes_between_members_as_percent_of_their_mean_size": 21.3}, "HSE06-D3 against r²SCAN+rVV10": {"on_each_member's_sign": {"agree": 4, "disagree": 0}, "on_each_pair's_order": {"agree": 6, "disagree": 0}, "mean_difference": -0.03, "mean_absolute_difference_as_percent_of_the_mean_size": 8.3, "mean_absolute_difference_in_changes_between_members_as_percent_of_their_mean_size": 17.0}, "ωB97M-V against r²SCAN+rVV10": {"on_each_member's_sign": {"agree": 4, "disagree": 0}, "on_each_pair's_order": {"agree": 5, "disagree": 0, "too_close_to_tell": 1}, "mean_difference": 0.0325, "mean_absolute_difference_as_percent_of_the_mean_size": 10.4, "mean_absolute_difference_in_changes_between_members_as_percent_of_their_mean_size": 35.1}}}]}